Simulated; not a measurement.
{"material": "Fm-3m Ag(111) on P4₂/mnm TiO₂(100)", "family": "metals on semiconductors and insulators", "design": {"substrate": "TiO2", "film": "Ag", "fit": 1}, "method": "One abrupt interface between two stoichiometric slabs in vacuum, at 0 K, with the film strained to the substrate. Indices are on the axes of each space group's standard setting. Each crystal was relaxed beforehand in r²SCAN+rVV10 in VASP. The learned potential PET-MAD ranked its faces and endings, and with D3 chose the arrangement, and but for magnetic metals and some other magnets set the film's thinning and inner displacements and each slab's far face, which DFT holds as they are. r²SCAN+rVV10 in our DFT code (PAW, 480 eV, dipole correction) relaxed up to 6 Å on each side of the interface, and the same atoms of each slab alone, for up to three pairs of endings. The values are those of the pair with the highest work of separation less the cost of its two cuts, which is the potential's less what the bare slabs gain in DFT. Band edges are those of the unstrained bulk crystals in HSE06, plus any spin–orbit shift from r²SCAN in VASP, lined up by the atoms' potentials in each slab's middle, and followed to the interface along any field there.", "check_against_measurements": {"summary": "The barriers were compared with published measurements on 249 pairs, whatever face was measured and with a pair's two barriers related by its measured gap, and were 0.45 eV off for electrons and 0.53 for holes (root mean square), with the largest misses on wide gaps. Their differences between two substrates under one metal beat predicting none, though for electrons only narrowly without the gaps of over 5 eV, but those between two metals on one substrate didn't: they were 0.44 eV off against 0.38, though 70% of those measured at 0.2 eV or more had the right sign. The works were compared with those of 62 pairs, mostly from liquid drops on ceramics or glass and then raised by 28% (the median by which the solid metals' calculated surface energies exceed their liquids' measured surface tensions), and were 0.76 J/m² too high on average, most of all on nitrides, SiC and diamond, and their differences were worse than predicting none (1.04 against 0.54 J/m²). The dipole is unchecked. Where two metals' barriers were calculated to differ by 0.65 eV or more, the measured difference was typically a third of that, so a ranking of metals is the calculation's, and may not hold in real contacts. The 25 electron barriers that were calculated at 0.6 eV or less, with 1.5 eV or more for holes, were 0.5 eV too low on average. About a fifth of the library was added after this comparison: most of its magnets, ordered alloys and semimetals, every crystal of over 24 atoms, and those with Pr, Nd or a noble gas. Eleven electron barriers with those metals, seven of them Cr's, were then 0.77 eV off, or 0.43 without Cr on BN, which was 2.2 eV too low. Three more were stopped unfinished.", "properties": {"electron barrier": {"bar": "missed, with an error in a change of substrate of 0.63 eV, against a bar of 0.40 and 1.31 for predicting no change", "least_change_taken_as_resolved": "0.65 eV"}, "hole barrier": {"bar": "missed, with an error in a change of substrate of 0.80 eV, against a bar of 0.40 and 1.71 for predicting no change", "least_change_taken_as_resolved": "0.8 eV"}}, "failed": {"a barrier's change between two metals on one substrate": "an error of 0.44 eV, against a bar of 0.40 and 0.38 for predicting no change", "work of separation": "an error in a change of 1.04 J/m², against a bar of 0.45 and 0.54 for predicting no change"}}, "warnings": ["Nothing tests how far the two crystals would react in time, or whether this interface could be grown. Other faces, endings or oxygen contents can give very different values."], "caution": "Some of these results are doubtful; see the notes after them.", "substrate": {"formula": "TiO2", "space_group": "P4_2/mnm", "lattice_lengths_A": [4.587, 4.587, 2.957], "face": "(100)", "cells_in_the_ending": 1, "outer_planes_before_relaxing": "O, Ti at 0.9 Å, O at 1.8 Å, O at 2.3 Å", "on_the_relaxed_bare_face": "each element's outermost atom lies at a depth of 0.0 Å for O and 1.0 Å for Ti", "hse06_gap_eV": 3.37, "r2scan_rvv10_gap_without_spin_orbit_coupling_eV": 2.21, "spin_orbit_coupling_included": false, "bare_ionisation_energy_eV": 8.38, "bare_electron_affinity_eV": 5.0}, "film": {"formula": "Ag", "space_group": "Fm-3m", "lattice_lengths_A": [4.083, 4.083, 4.083], "face": "(111)", "cells_in_the_ending": 1, "outer_planes_before_relaxing": "Ag, Ag at 2.4 Å", "note": "The lattice lengths are the unstrained crystal's, and the bare levels the strained film's.", "bare_work_function_eV": 4.66}, "fit": "10 cells of Ag(111) on 5 of TiO₂(100), with [21-3] along [012], in 67.8 Å² and 170 atoms; the film is strained by −1.9% and −4.2% in the plane and +2.6% along its normal", "values": {"electron_barrier_eV": 0.47, "hole_barrier_eV": 2.91, "work_of_separation_J_per_m2": 0.58, "shortest_distance_across_A": 2.42, "interface_dipole_eV": -0.81}, "standard_errors": {"electron_barrier_eV": 0.2, "hole_barrier_eV": 0.2, "interface_dipole_eV": 0.2}, "definitions": {"electron_barrier_eV": "The substrate's conduction edge less the Fermi level.", "hole_barrier_eV": "The Fermi level less the substrate's valence edge.", "work_of_separation_J_per_m2": "The energy to part the interface into two relaxed slabs, with the film still strained.", "shortest_distance_across_A": "The shortest distance between an atom of the substrate and one of the film.", "interface_dipole_eV": "How far joining raises the film's levels against the substrate's, from where a common vacuum level puts them.", "standard_errors": "Rough allowances for tied endings, a field in a slab, charge in r²SCAN's bands or a semimetal's gap on the k-mesh. They aren't statistical, and leave out the method's own error."}, "search": ["the learned potential PET-MAD, with D3's dispersion, relaxed 32 placings, and has a work of separation of 0.82 J/m² for this one", "TiO₂ ends, before relaxing and in one cell of its face, in O, Ti at 0.9 Å, O at 1.8 Å, O at 2.3 Å"], "other_endings": [], "bonding": "shortest distance across 2.42 Å (Ag–O, the film's atom first); contacts within 1.17 times their covalent radii and 0.7 Å of both atoms' shortest: Ag–O 4.4 per nm² at 2.42–2.44 Å, Ag–Ti 1.5 per nm² at 3.54 Å", "structure": {"cell_A": [[-5.915, 4.587, 0.0], [-2.957, -9.175, 0.0], [0.0, 0.0, 43.2]], "symbols": "O Ti O O Ti O O Ti O O Ti O O Ti O O Ti O O Ti O O Ti O O Ti O O Ti O O Ti O O Ti O O Ti O O Ti O O Ti O O Ti O O Ti O O Ti O O Ti O O Ti O O Ti O O Ti O O Ti O O Ti O O Ti O O Ti O O Ti O O Ti O O Ti O O Ti O O Ti O O Ti O O Ti O O Ti O O Ti O O Ti O O Ti O O Ti O O Ti O O Ti O Ag Ag Ag Ag Ag Ag Ag Ag Ag Ag Ag Ag Ag Ag Ag Ag Ag Ag Ag Ag Ag Ag Ag Ag Ag Ag Ag Ag Ag Ag Ag Ag Ag Ag Ag Ag Ag Ag Ag Ag Ag Ag Ag Ag Ag Ag Ag Ag Ag Ag", "substrate_atoms": 120, "positions_from_the_learned_potential_A": [[-5.92, -2.87, 6.67], [-4.44, -2.38, 7.64], [-5.91, -1.17, 8.43], [-4.44, -3.58, 9.01], [-5.92, -4.62, 9.88], [-4.44, -0.85, 10.78], [-5.91, -3.14, 11.29], [-4.44, -2.29, 12.2], [-5.91, -1.4, 13.1], [-4.44, -3.69, 13.59], [-5.91, -4.59, 14.49], [-4.44, -0.9, 15.39], [-5.91, -3.19, 15.89], [-4.44, -2.29, 16.79], [-5.91, -1.4, 17.68], [-4.44, -3.69, 18.18], [-5.91, -4.59, 19.08], [-4.44, -0.84, 20.03], [-5.91, -3.14, 20.53], [-4.44, -2.29, 21.37], [-5.91, -1.27, 22.29], [-4.44, -3.46, 22.89], [-5.91, -4.62, 23.61], [-4.43, -0.56, 24.67], [-5.92, 1.71, 6.67], [-4.44, 2.21, 7.64], [-5.91, 3.41, 8.43], [-4.44, 1.0, 9.01], [-5.92, -0.03, 9.88], [-7.39, -5.44, 10.78], [-5.91, 1.45, 11.29], [-4.44, 2.29, 12.2], [-5.91, 3.19, 13.1], [-4.44, 0.9, 13.59], [-5.91, 0.0, 14.49], [-7.39, -5.49, 15.39], [-5.91, 1.4, 15.89], [-4.44, 2.29, 16.79], [-5.91, 3.19, 17.68], [-4.44, 0.9, 18.18], [-5.91, 0.0, 19.08], [-7.39, -5.43, 20.03], [-5.92, 1.44, 20.54], [-4.44, 2.3, 21.36], [-5.92, 3.32, 22.3], [-4.44, 1.13, 22.89], [-5.91, -0.03, 23.6], [-7.39, -5.14, 24.66], [-2.96, -2.87, 6.67], [-1.48, -2.38, 7.64], [-2.95, -1.17, 8.43], [-1.48, -3.58, 9.01], [-2.97, -4.62, 9.88], [-1.48, -0.85, 10.78], [-2.96, -3.14, 11.29], [-1.48, -2.29, 12.2], [-2.96, -1.4, 13.1], [-1.48, -3.69, 13.59], [-2.96, -4.59, 14.49], [-1.48, -0.9, 15.39], [-2.96, -3.19, 15.89], [-1.48, -2.29, 16.79], [-2.96, -1.4, 17.68], [-1.48, -3.69, 18.18], [-2.96, -4.59, 19.08], [-1.48, -0.84, 20.03], [-2.96, -3.14, 20.54], [-1.48, -2.29, 21.37], [-2.96, -1.27, 22.29], [-1.48, -3.46, 22.89], [-2.96, -4.62, 23.61], [-1.49, -0.57, 24.65], [-2.96, 1.71, 6.67], [-4.44, -6.96, 7.64], [-5.91, -5.76, 8.43], [-1.48, 1.0, 9.01], [-2.97, -0.03, 9.88], [-4.44, -5.44, 10.78], [-2.96, 1.45, 11.29], [-4.44, -6.88, 12.2], [-5.91, -5.98, 13.1], [-1.48, 0.9, 13.59], [-2.96, 0.0, 14.49], [-4.44, -5.49, 15.39], [-2.96, 1.4, 15.89], [-4.44, -6.88, 16.79], [-5.91, -5.98, 17.68], [-1.48, 0.9, 18.18], [-2.96, 0.0, 19.08], [-4.44, -5.43, 20.03], [-2.96, 1.44, 20.54], [-4.44, -6.88, 21.36], [-5.92, -5.86, 22.3], [-1.48, 1.13, 22.89], [-2.96, -0.03, 23.6], [-4.43, -5.15, 24.67], [-2.96, -7.46, 6.67], [-7.4, -2.38, 7.64], [-2.95, -5.76, 8.43], [-7.39, -3.58, 9.01], [-5.92, 4.55, 9.88], [-7.39, -0.85, 10.78], [-2.96, -7.72, 11.29], [-7.39, -2.29, 12.2], [-2.96, -5.98, 13.1], [-7.39, -3.69, 13.59], [0.0, 0.0, 14.49], [-7.39, -0.9, 15.39], [-2.96, -7.78, 15.89], [-7.39, -2.29, 16.79], [-2.96, -5.98, 17.68], [-7.39, -3.69, 18.18], [0.0, 0.0, 19.08], [-7.39, -0.84, 20.03], [-2.96, -7.73, 20.54], [-7.39, -2.29, 21.36], [-2.96, -5.86, 22.3], [-7.39, -3.46, 22.89], [-5.92, 4.56, 23.6], [-7.38, -0.57, 24.66], [-6.49, -5.26, 36.53], [-6.0, -3.73, 34.11], [-4.92, -4.94, 31.7], [-6.52, -5.23, 29.31], [-6.07, -3.64, 26.96], [-3.83, -6.18, 36.53], [-3.34, -4.65, 34.11], [-2.26, -5.86, 31.7], [-3.87, -6.14, 29.31], [-3.43, -4.57, 26.94], [-2.94, 1.16, 36.53], [-5.41, -6.48, 34.11], [-4.33, -7.7, 31.7], [-2.97, 1.19, 29.28], [-5.44, -6.46, 26.87], [-5.01, -0.67, 36.53], [-4.52, 0.86, 34.11], [-3.44, -0.36, 31.7], [-5.05, -0.64, 29.28], [-4.57, 0.91, 26.88], [-7.08, -2.51, 36.53], [-6.59, -0.98, 34.11], [-5.52, -2.19, 31.7], [-7.12, -2.46, 29.33], [-6.68, -0.93, 26.91], [-3.24, -8.93, 36.53], [-2.75, -7.4, 34.11], [-7.59, -4.03, 31.7], [-3.26, -8.91, 29.31], [-2.8, -7.35, 26.94], [-2.35, -1.59, 36.53], [-1.86, -0.06, 34.11], [-0.78, -1.27, 31.7], [-2.39, -1.55, 29.28], [-1.89, -0.01, 26.92], [-4.42, -3.42, 36.53], [-3.93, -1.89, 34.11], [-2.85, -3.11, 31.7], [-4.45, -3.38, 29.31], [-3.99, -1.85, 26.83], [-5.6, 2.08, 36.53], [-5.12, 3.61, 34.11], [-4.04, 2.4, 31.7], [-5.64, 2.11, 29.28], [-5.13, 3.64, 26.91], [-1.76, -4.34, 36.53], [-1.27, -2.81, 34.11], [-6.11, 0.56, 31.7], [-1.8, -4.31, 29.3], [-1.32, -2.77, 26.88]], "relaxed_positions_A": [[-5.92, -2.87, 6.67], [-4.44, -2.38, 7.64], [-5.91, -1.17, 8.43], [-4.44, -3.58, 9.01], [-5.92, -4.62, 9.88], [-4.44, -0.85, 10.78], [-5.91, -3.14, 11.29], [-4.44, -2.29, 12.2], [-5.91, -1.4, 13.1], [-4.44, -3.69, 13.59], [-5.91, -4.59, 14.49], [-4.44, -0.9, 15.39], [-5.91, -3.19, 15.89], [-4.44, -2.29, 16.79], [-5.91, -1.4, 17.68], [-4.44, -3.69, 18.18], [-5.91, -4.59, 19.08], [-4.44, -0.87, 20.0], [-5.91, -3.17, 20.52], [-4.43, -2.3, 21.37], [-5.91, -1.28, 22.28], [-4.43, -3.48, 22.88], [-5.91, -4.63, 23.61], [-4.43, -0.56, 24.66], [-5.92, 1.71, 6.67], [-4.44, 2.21, 7.64], [-5.91, 3.41, 8.43], [-4.44, 1.0, 9.01], [-5.92, -0.03, 9.88], [-7.39, -5.44, 10.78], [-5.91, 1.45, 11.29], [-4.44, 2.29, 12.2], [-5.91, 3.19, 13.1], [-4.44, 0.9, 13.59], [-5.91, 0.0, 14.49], [-7.39, -5.49, 15.39], [-5.91, 1.4, 15.89], [-4.44, 2.29, 16.79], [-5.91, 3.19, 17.68], [-4.44, 0.9, 18.18], [-5.91, 0.0, 19.08], [-7.39, -5.46, 19.99], [-5.92, 1.42, 20.52], [-4.44, 2.29, 21.37], [-5.91, 3.31, 22.28], [-4.44, 1.11, 22.87], [-5.92, -0.04, 23.6], [-7.4, -5.16, 24.64], [-2.96, -2.87, 6.67], [-1.48, -2.38, 7.64], [-2.95, -1.17, 8.43], [-1.48, -3.58, 9.01], [-2.97, -4.62, 9.88], [-1.48, -0.85, 10.78], [-2.96, -3.14, 11.29], [-1.48, -2.29, 12.2], [-2.96, -1.4, 13.1], [-1.48, -3.69, 13.59], [-2.96, -4.59, 14.49], [-1.48, -0.9, 15.39], [-2.96, -3.19, 15.89], [-1.48, -2.29, 16.79], [-2.96, -1.4, 17.68], [-1.48, -3.69, 18.18], [-2.96, -4.59, 19.08], [-1.48, -0.87, 20.0], [-2.96, -3.17, 20.52], [-1.48, -2.3, 21.37], [-2.96, -1.28, 22.28], [-1.48, -3.48, 22.88], [-2.96, -4.64, 23.61], [-1.48, -0.59, 24.63], [-2.96, 1.71, 6.67], [-4.44, -6.96, 7.64], [-5.91, -5.76, 8.43], [-1.48, 1.0, 9.01], [-2.97, -0.03, 9.88], [-4.44, -5.44, 10.78], [-2.96, 1.45, 11.29], [-4.44, -6.88, 12.2], [-5.91, -5.98, 13.1], [-1.48, 0.9, 13.59], [-2.96, 0.0, 14.49], [-4.44, -5.49, 15.39], [-2.96, 1.4, 15.89], [-4.44, -6.88, 16.79], [-5.91, -5.98, 17.68], [-1.48, 0.9, 18.18], [-2.96, 0.0, 19.08], [-4.44, -5.46, 20.0], [-2.96, 1.42, 20.51], [-4.44, -6.88, 21.37], [-5.91, -5.87, 22.28], [-1.48, 1.11, 22.87], [-2.96, -0.04, 23.6], [-4.43, -5.18, 24.65], [-2.96, -7.46, 6.67], [-7.4, -2.38, 7.64], [-2.95, -5.76, 8.43], [-7.39, -3.58, 9.01], [-5.92, 4.55, 9.88], [-7.39, -0.85, 10.78], [-2.96, -7.72, 11.29], [-7.39, -2.29, 12.2], [-2.96, -5.98, 13.1], [-7.39, -3.69, 13.59], [0.0, 0.0, 14.49], [-7.39, -0.9, 15.39], [-2.96, -7.78, 15.89], [-7.39, -2.29, 16.79], [-2.96, -5.98, 17.68], [-7.39, -3.69, 18.18], [0.0, 0.0, 19.08], [-7.39, -0.87, 19.99], [-2.96, -7.76, 20.52], [-7.39, -2.3, 21.37], [-2.96, -5.87, 22.28], [-7.39, -3.48, 22.87], [-5.92, 4.55, 23.6], [-7.38, -0.61, 24.63], [-6.55, -5.29, 36.58], [-6.06, -3.76, 34.15], [-4.98, -4.97, 31.74], [-6.53, -5.23, 29.36], [-6.06, -3.64, 27.0], [-3.89, -6.2, 36.58], [-3.4, -4.67, 34.15], [-2.32, -5.89, 31.74], [-3.88, -6.14, 29.36], [-3.42, -4.56, 26.98], [-3.0, 1.14, 36.58], [-5.47, -6.51, 34.15], [-4.39, -7.72, 31.74], [-2.98, 1.19, 29.32], [-5.43, -6.45, 26.92], [-5.07, -0.7, 36.58], [-4.58, 0.83, 34.15], [-3.5, -0.38, 31.74], [-5.06, -0.64, 29.32], [-4.57, 0.92, 26.91], [-7.14, -2.53, 36.58], [-6.65, -1.0, 34.15], [-5.57, -2.22, 31.74], [-7.13, -2.47, 29.37], [-6.67, -0.92, 26.95], [-3.3, -8.96, 36.58], [-2.81, -7.43, 34.15], [-7.64, -4.05, 31.74], [-3.28, -8.91, 29.35], [-2.79, -7.34, 26.99], [-2.41, -1.62, 36.58], [-1.92, -0.09, 34.15], [-0.84, -1.3, 31.74], [-2.4, -1.56, 29.33], [-1.89, 0.0, 26.94], [-4.48, -3.45, 36.58], [-3.99, -1.92, 34.15], [-2.91, -3.13, 31.74], [-4.46, -3.38, 29.36], [-3.98, -1.84, 26.87], [-5.66, 2.05, 36.58], [-5.17, 3.58, 34.15], [-4.09, 2.37, 31.74], [-5.65, 2.11, 29.33], [-5.13, 3.65, 26.94], [-1.82, -4.37, 36.58], [-1.33, -2.84, 34.15], [-6.16, 0.54, 31.74], [-1.8, -4.31, 29.35], [-1.32, -2.75, 26.93]], "largest_force_eV_per_A": 0.043}, "notes_on_the_results": {"known_limit": "Against measurements of liquid metals on crystals with a gap, this method's works of separation did worse than predicting no change. They are those of ideal, clean faces, and can be many times the measured ones, above all on diamond, SiC and nitrides. ", "warnings": ["The Fermi level has reached r²SCAN's own conduction band, whose carriers hold it back, so the barriers are less sure. The edges are read just behind the relaxed atoms."]}, "run_times": ["structure search with the learned potential PET-MAD and D3 (170 atoms): 265 s on 16 vCPUs (AMD EPYC).", "r²SCAN+rVV10 potentials and edges of a bulk crystal in our DFT code (6 atoms): 4 s on 16 vCPUs (AMD EPYC).", "HSE06 band edges of a bulk crystal in our DFT code (6 atoms): 6 s on 16 vCPUs (AMD EPYC).", "r²SCAN+rVV10 relaxation of a slab in our DFT code, 3 runs (50 to 170 atoms): 30 to 257 s each on 16 vCPUs (AMD EPYC).", "r²SCAN+rVV10 single point of a slab in our DFT code (170 atoms): 272 s on 60 vCPUs (AMD EPYC).", "r²SCAN+rVV10 single point of a slab in our DFT code, 2 runs (50 to 120 atoms): 81 to 190 s each on 16 vCPUs (AMD EPYC)."]}